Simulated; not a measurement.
{"material": "Fm-3m Ca(110) on I-42d AgGaTe₂(101)", "family": "metals on semiconductors and insulators", "design": {"substrate": "AgGaTe2", "film": "Ca", "fit": 1}, "method": "One abrupt interface between two stoichiometric slabs in vacuum, at 0 K, with the film strained to the substrate. Indices are on the axes of each space group's standard setting. Each crystal was relaxed beforehand in r²SCAN+rVV10 in VASP. The learned potential PET-MAD ranked its faces and endings, and with D3 chose the arrangement, and but for magnetic metals and some other magnets set the film's thinning and inner displacements and each slab's far face, which DFT holds as they are. r²SCAN+rVV10 in our DFT code (PAW, 480 eV, dipole correction) relaxed up to 6 Å on each side of the interface, and the same atoms of each slab alone, for up to three pairs of endings. The values are those of the pair with the highest work of separation less the cost of its two cuts, which is the potential's less what the bare slabs gain in DFT. Band edges are those of the unstrained bulk crystals in HSE06, plus any spin–orbit shift from r²SCAN in VASP, lined up by the atoms' potentials in each slab's middle, and followed to the interface along any field there.", "check_against_measurements": {"summary": "The barriers were compared with published measurements on 249 pairs, whatever face was measured and with a pair's two barriers related by its measured gap, and were 0.45 eV off for electrons and 0.53 for holes (root mean square), with the largest misses on wide gaps. Their differences between two substrates under one metal beat predicting none, though for electrons only narrowly without the gaps of over 5 eV, but those between two metals on one substrate didn't: they were 0.44 eV off against 0.38, though 70% of those measured at 0.2 eV or more had the right sign. The works were compared with those of 62 pairs, mostly from liquid drops on ceramics or glass and then raised by 28% (the median by which the solid metals' calculated surface energies exceed their liquids' measured surface tensions), and were 0.76 J/m² too high on average, most of all on nitrides, SiC and diamond, and their differences were worse than predicting none (1.04 against 0.54 J/m²). The dipole is unchecked. Where two metals' barriers were calculated to differ by 0.65 eV or more, the measured difference was typically a third of that, so a ranking of metals is the calculation's, and may not hold in real contacts. The 25 electron barriers that were calculated at 0.6 eV or less, with 1.5 eV or more for holes, were 0.5 eV too low on average. About a fifth of the library was added after this comparison: most of its magnets, ordered alloys and semimetals, every crystal of over 24 atoms, and those with Pr, Nd or a noble gas. Eleven electron barriers with those metals, seven of them Cr's, were then 0.77 eV off, or 0.43 without Cr on BN, which was 2.2 eV too low. Three more were stopped unfinished.", "properties": {"electron barrier": {"bar": "missed, with an error in a change of substrate of 0.63 eV, against a bar of 0.40 and 1.31 for predicting no change", "least_change_taken_as_resolved": "0.65 eV"}, "hole barrier": {"bar": "missed, with an error in a change of substrate of 0.80 eV, against a bar of 0.40 and 1.71 for predicting no change", "least_change_taken_as_resolved": "0.8 eV"}}, "failed": {"a barrier's change between two metals on one substrate": "an error of 0.44 eV, against a bar of 0.40 and 0.38 for predicting no change", "work of separation": "an error in a change of 1.04 J/m², against a bar of 0.45 and 0.54 for predicting no change"}}, "known_limit": "Against measurements of liquid metals on crystals with a gap, this method's works of separation did worse than predicting no change. They are those of ideal, clean faces, and can be many times the measured ones, above all on diamond, SiC and nitrides. Our DFT code often warns that a k-mesh, which is shifted off Γ, lacks the crystal's symmetry. For 107 bulk crystals with that warning, the HSE06 gaps were within 0.1 eV of VASP's. Its effect on the slabs is untested.", "warnings": ["Nothing tests how far the two crystals would react in time, or whether this interface could be grown. Other faces, endings or oxygen contents can give very different values."], "caution": "Some of these results are doubtful; see the notes after them.", "substrate": {"formula": "AgGaTe2", "space_group": "I-42d", "lattice_lengths_A": [6.32, 6.32, 12.068], "face": "(101)", "cells_in_the_ending": 1, "outer_planes_before_relaxing": "Te, Ga at 0.6 Å, Te at 1.3 Å, Ga at 2.0 Å", "on_the_relaxed_bare_face": "each element's outermost atom lies at a depth of 0.0 Å for Te, 1.2 Å for Ga and 3.2 Å for Ag", "hse06_gap_eV": 1.06, "r2scan_rvv10_gap_without_spin_orbit_coupling_eV": 0.77, "spin_orbit_coupling_included": true, "bare_ionisation_energy_eV": 5.22, "bare_electron_affinity_eV": 4.16}, "film": {"formula": "Ca", "space_group": "Fm-3m", "lattice_lengths_A": [5.555, 5.555, 5.555], "face": "(110)", "cells_in_the_ending": 1, "outer_planes_before_relaxing": "Ca, Ca at 2.0 Å", "note": "The lattice lengths are the unstrained crystal's, and the bare levels the strained film's.", "bare_work_function_eV": 2.93}, "fit": "6 cells of Ca(110) on 3 of AgGaTe₂(101), with [1-14] along [1-3-1], in 129.1 Å² and 132 atoms; the film is strained by +0.1% and −1.5% in the plane and +0.3% along its normal", "values": {"electron_barrier_eV": 0.11, "hole_barrier_eV": 0.95, "work_of_separation_J_per_m2": 1.83, "shortest_distance_across_A": 2.79, "interface_dipole_eV": -1.35}, "standard_errors": {"electron_barrier_eV": 0.2, "hole_barrier_eV": 0.2, "interface_dipole_eV": 0.2}, "definitions": {"electron_barrier_eV": "The substrate's conduction edge less the Fermi level.", "hole_barrier_eV": "The Fermi level less the substrate's valence edge.", "work_of_separation_J_per_m2": "The energy to part the interface into two relaxed slabs, with the film still strained.", "shortest_distance_across_A": "The shortest distance between an atom of the substrate and one of the film.", "interface_dipole_eV": "How far joining raises the film's levels against the substrate's, from where a common vacuum level puts them.", "standard_errors": "Rough allowances for tied endings, a field in a slab, charge in r²SCAN's bands or a semimetal's gap on the k-mesh. They aren't statistical, and leave out the method's own error."}, "search": ["the learned potential PET-MAD, with D3's dispersion, relaxed 32 placings of 2 pairs of endings, and has a work of separation of 1.85 J/m² for this one", "AgGaTe₂ ends, before relaxing and in one cell of its face, in Te, Ga at 0.6 Å, Te at 1.3 Å, Ga at 2.0 Å"], "other_endings": [], "bonding": "shortest distance across 2.79 Å (Ca–Ga, the film's atom first); contacts within 1.17 times their covalent radii and 0.7 Å of both atoms' shortest: Ca–Ga 9.3 per nm² at 2.79–3.43 Å, Ca–Te 15.5 per nm² at 3.02–3.37 Å, Ca–Ag 0.8 per nm² at 3.49 Å", "structure": {"cell_A": [[9.479, 6.811, 0.0], [-9.479, 6.811, 0.0], [0.0, 0.0, 46.08]], "symbols": "Ag Te Ag Te Ga Te Ga Te Ag Te Ag Te Ga Te Ga Te Ag Te Ag Te Ga Te Ga Te Ag Te Ag Te Ga Te Ga Te Ag Te Ag Te Ga Te Ga Te Ag Te Ag Te Ga Te Ga Te Ag Te Ag Te Ga Te Ga Te Ag Te Ag Te Ga Te Ga Te Ag Te Ag Te Ga Te Ga Te Ag Te Ag Te Ga Te Ga Te Ag Te Ag Te Ga Te Ga Te Ag Te Ag Te Ga Te Ga Te Ca Ca Ca Ca Ca Ca Ca Ca Ca Ca Ca Ca Ca Ca Ca Ca Ca Ca Ca Ca Ca Ca Ca Ca Ca Ca Ca Ca Ca Ca Ca Ca Ca Ca Ca Ca", "substrate_atoms": 96, "positions_from_the_learned_potential_A": [[3.0, 9.37, 7.73], [0.95, 10.84, 7.01], [-6.67, 5.41, 8.44], [-1.43, 8.01, 8.92], [0.09, 10.17, 9.37], [-4.59, 5.39, 10.19], [3.17, 7.51, 10.86], [1.59, 9.52, 11.45], [-6.32, 4.83, 12.27], [-1.69, 6.9, 12.97], [-0.0, 8.97, 13.67], [-4.74, 4.28, 14.47], [0.0, 13.1, 15.07], [1.69, 8.36, 15.77], [3.16, 10.43, 16.47], [1.58, 12.45, 17.07], [-0.0, 7.76, 17.87], [-1.69, 9.83, 18.57], [-0.0, 11.9, 19.27], [1.58, 7.21, 20.07], [3.16, 9.22, 20.67], [1.69, 11.29, 21.37], [-6.32, 6.55, 22.07], [-1.58, 8.57, 22.67], [-0.01, 10.68, 23.44], [-4.65, 5.78, 24.09], [3.06, 8.38, 24.9], [1.32, 10.35, 25.87], [-6.28, 5.35, 26.09], [-1.52, 7.36, 27.03], [-0.82, 9.11, 29.13], [-5.37, 4.58, 28.64], [-3.32, 9.37, 7.73], [4.11, 4.02, 7.01], [5.97, 5.41, 8.44], [-7.74, 8.01, 8.92], [3.24, 3.36, 9.37], [-1.43, 12.2, 10.19], [-3.15, 7.51, 10.86], [-4.73, 9.52, 11.45], [6.32, 4.83, 12.27], [-8.01, 6.9, 12.97], [-6.32, 8.97, 13.67], [-1.58, 11.09, 14.47], [3.16, 6.29, 15.07], [-4.63, 8.36, 15.77], [-3.16, 10.43, 16.47], [4.74, 5.64, 17.07], [-6.32, 7.76, 17.87], [1.47, 3.02, 18.57], [3.16, 5.09, 19.27], [-4.74, 7.21, 20.07], [-3.16, 9.22, 20.67], [4.85, 4.48, 21.37], [6.32, 6.55, 22.07], [1.58, 1.76, 22.67], [2.8, 4.1, 23.1], [7.86, 6.04, 24.15], [-3.31, 8.1, 24.94], [4.57, 3.58, 25.17], [6.02, 5.57, 25.95], [-7.49, 7.66, 26.49], [-4.89, 8.85, 27.24], [-2.48, 11.1, 28.17], [-0.16, 2.56, 7.73], [-2.21, 4.02, 7.01], [-0.35, 5.41, 8.44], [4.89, 8.01, 8.92], [-3.07, 3.36, 9.37], [1.73, 5.39, 10.19], [0.01, 0.7, 10.86], [-1.57, 2.71, 11.45], [-0.0, 4.83, 12.27], [4.63, 6.9, 12.97], [6.32, 8.97, 13.67], [1.58, 4.28, 14.47], [-3.16, 6.29, 15.07], [-1.47, 1.55, 15.77], [-0.0, 3.62, 16.47], [-1.58, 5.64, 17.07], [6.32, 7.76, 17.87], [4.63, 9.83, 18.57], [-3.16, 5.09, 19.27], [7.9, 7.21, 20.07], [-0.0, 2.41, 20.67], [-1.47, 4.48, 21.37], [-0.0, 6.55, 22.07], [4.74, 8.57, 22.67], [-2.74, 3.57, 23.71], [1.51, 6.2, 24.17], [-0.29, 1.56, 24.75], [-1.5, 3.36, 26.4], [0.17, 5.41, 26.23], [5.1, 7.91, 26.72], [-1.09, 1.96, 29.02], [2.13, 5.44, 28.29], [-0.23, 0.97, 39.07], [-0.24, 4.38, 37.17], [-0.24, 0.98, 35.23], [-0.31, 4.37, 33.19], [-0.4, 0.97, 31.52], [-0.81, 4.96, 29.15], [-3.39, 10.05, 39.07], [6.08, 6.65, 37.17], [-3.4, 10.06, 35.23], [5.99, 6.68, 33.32], [-3.32, 10.23, 31.16], [5.98, 6.86, 29.4], [-6.55, 5.51, 39.07], [2.92, 2.11, 37.17], [-6.56, 5.52, 35.23], [-6.52, 8.94, 33.15], [-6.71, 5.54, 31.3], [2.1, 2.38, 29.16], [-0.23, 7.78, 39.07], [-0.24, 11.19, 37.17], [-0.24, 7.79, 35.23], [-0.27, 11.23, 33.32], [-0.26, 7.86, 31.61], [0.28, 12.46, 28.11], [-3.39, 3.24, 39.07], [-3.4, 6.65, 37.17], [-3.4, 3.25, 35.23], [-3.42, 6.66, 33.21], [-3.51, 3.32, 31.06], [-3.66, 7.13, 29.32], [2.93, 5.51, 39.07], [2.92, 8.92, 37.17], [2.92, 5.52, 35.23], [2.96, 8.95, 33.25], [2.81, 5.6, 31.35], [2.34, 8.67, 28.28]], "relaxed_positions_A": [[3.0, 9.37, 7.73], [0.95, 10.84, 7.01], [-6.67, 5.41, 8.44], [-1.43, 8.01, 8.92], [0.09, 10.17, 9.37], [-4.59, 5.39, 10.19], [3.17, 7.51, 10.86], [1.59, 9.52, 11.45], [-6.32, 4.83, 12.27], [-1.69, 6.9, 12.97], [0.0, 8.97, 13.67], [-4.74, 4.28, 14.47], [0.0, 13.1, 15.07], [1.69, 8.36, 15.77], [3.16, 10.43, 16.47], [1.58, 12.45, 17.07], [0.0, 7.76, 17.87], [-1.69, 9.83, 18.57], [0.0, 11.9, 19.27], [1.58, 7.21, 20.07], [3.16, 9.22, 20.67], [1.69, 11.29, 21.37], [-6.32, 6.55, 22.07], [-1.58, 8.57, 22.67], [-0.0, 10.69, 23.45], [-4.68, 5.78, 24.09], [3.01, 8.41, 24.89], [1.28, 10.36, 25.9], [-6.3, 5.34, 26.11], [-1.52, 7.32, 27.11], [-0.91, 9.07, 29.2], [-5.41, 4.53, 28.6], [-3.32, 9.37, 7.73], [4.11, 4.02, 7.01], [5.97, 5.41, 8.44], [-7.74, 8.01, 8.92], [3.24, 3.36, 9.37], [-1.43, 12.2, 10.19], [-3.15, 7.51, 10.86], [-4.73, 9.52, 11.45], [6.32, 4.83, 12.27], [-8.01, 6.9, 12.97], [-6.32, 8.97, 13.67], [-1.58, 11.09, 14.47], [3.16, 6.29, 15.07], [-4.63, 8.36, 15.77], [-3.16, 10.43, 16.47], [4.74, 5.64, 17.07], [-6.32, 7.76, 17.87], [1.47, 3.02, 18.57], [3.16, 5.09, 19.27], [-4.74, 7.21, 20.07], [-3.16, 9.22, 20.67], [4.85, 4.48, 21.37], [6.32, 6.55, 22.07], [1.58, 1.76, 22.67], [2.84, 4.08, 23.17], [7.84, 6.04, 24.14], [-3.25, 8.05, 24.92], [4.6, 3.5, 25.22], [5.99, 5.57, 25.96], [-7.43, 7.68, 26.49], [-4.77, 8.77, 27.32], [-2.42, 11.16, 28.13], [-0.16, 2.56, 7.73], [-2.21, 4.02, 7.01], [-0.35, 5.41, 8.44], [4.89, 8.01, 8.92], [-3.07, 3.36, 9.37], [1.73, 5.39, 10.19], [0.01, 0.7, 10.86], [-1.57, 2.71, 11.45], [0.0, 4.83, 12.27], [4.63, 6.9, 12.97], [6.32, 8.97, 13.67], [1.58, 4.28, 14.47], [-3.16, 6.29, 15.07], [-1.47, 1.55, 15.77], [0.0, 3.62, 16.47], [-1.58, 5.64, 17.07], [6.32, 7.76, 17.87], [4.63, 9.83, 18.57], [-3.16, 5.09, 19.27], [7.9, 7.21, 20.07], [0.0, 2.41, 20.67], [-1.47, 4.48, 21.37], [0.0, 6.55, 22.07], [4.74, 8.57, 22.67], [-2.76, 3.62, 23.72], [1.5, 6.2, 24.15], [-0.24, 1.5, 24.8], [-1.51, 3.37, 26.32], [0.18, 5.39, 26.23], [5.07, 7.91, 26.68], [-1.05, 1.91, 29.01], [2.21, 5.33, 28.17], [-0.28, 0.98, 39.09], [-0.29, 4.39, 37.18], [-0.29, 0.99, 35.25], [-0.34, 4.37, 33.23], [-0.42, 0.99, 31.56], [-0.69, 4.88, 29.19], [-3.44, 10.06, 39.09], [6.03, 6.66, 37.18], [-3.45, 10.07, 35.25], [5.94, 6.68, 33.31], [-3.38, 10.21, 31.07], [5.96, 6.87, 29.39], [-6.6, 5.52, 39.09], [2.87, 2.12, 37.18], [-6.61, 5.53, 35.25], [-6.55, 8.95, 33.18], [-6.72, 5.53, 31.32], [2.15, 2.31, 29.26], [-0.28, 7.79, 39.09], [-0.29, 11.2, 37.18], [-0.29, 7.8, 35.25], [-0.33, 11.24, 33.34], [-0.31, 7.84, 31.67], [0.33, 12.53, 28.18], [-3.44, 3.25, 39.09], [-3.45, 6.66, 37.18], [-3.45, 3.26, 35.25], [-3.47, 6.64, 33.25], [-3.49, 3.29, 31.08], [-3.64, 7.01, 29.43], [2.88, 5.52, 39.09], [2.87, 8.93, 37.18], [2.87, 5.53, 35.25], [2.92, 8.96, 33.26], [2.76, 5.6, 31.29], [2.31, 8.57, 28.31]], "largest_force_eV_per_A": 0.026}, "notes_on_the_results": {"warnings": ["The Fermi level has reached r²SCAN's own conduction band, whose carriers hold it back, so the barriers are less sure. The edges are read just behind the relaxed atoms.", "The joined cell has rearranged, moving an atom of Ga in AgGaTe₂ by 2.6 Å and an atom of Ca in Ca by 1.9 Å, and another search could end elsewhere.", "The crystals have begun to react or mix, and the values include that. These atoms have lost at least half of their shortest bonds to their own crystal, and are bonded to the other: 2 Te of AgGaTe₂ (from Ga to Ca) and 1 Ga of AgGaTe₂ (from Te to Ca)."]}, "run_times": ["structure search with the learned potential PET-MAD and D3 (132 atoms): 491 s on 16 vCPUs (AMD EPYC).", "r²SCAN+rVV10 potentials and edges of a bulk crystal in our DFT code (8 atoms): 8 s on 16 vCPUs (AMD EPYC).", "HSE06 band edges of a bulk crystal in our DFT code (8 atoms): 13 s on 16 vCPUs (AMD EPYC).", "r²SCAN+rVV10 relaxation of a slab in our DFT code, 2 runs (96 to 132 atoms): 154 to 455 s each on 16 vCPUs (AMD EPYC).", "r²SCAN+rVV10 single point of a slab in our DFT code (132 atoms): 339 s on 60 vCPUs (AMD EPYC).", "r²SCAN+rVV10 single point of a slab in our DFT code (96 atoms): 284 s on 16 vCPUs (AMD EPYC).", "r²SCAN+rVV10 relaxation of a slab in our DFT code (36 atoms): 41 s on 16 vCPUs (AMD EPYC).", "r²SCAN+rVV10 single point of a slab in our DFT code (36 atoms): 105 s on 16 vCPUs (AMD EPYC)."]}